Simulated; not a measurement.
{"property": "nucleation of a metal on a surface: a small cluster, flat against heaped", "metal": "Al", "atoms": 2, "substrate": "Ru(0001)", "series": ["Al clusters on Ru(0001), by the number of atoms", "Clusters of 2 atoms on Ru(0001), by the metal", "Clusters of 2 Al atoms, by the substrate"], "slab": "The slab was cut from the bulk crystal, and its lowest 32 atoms are held. Its cell has 64 atoms.", "method": "Plane-wave PAW DFT in our DFT code, with a dipole correction, a 3×3 k-mesh and 0.15 eV of Gaussian smearing, from which the energies are extrapolated to none. r²SCAN+rVV10 (cutoff 450 eV) chose the structures. RPBE (420 eV) and PBEsol (420 eV) relaxed those again wherever they give a value, with no wider search. Each of these has its own lattice constant, with r²SCAN+rVV10's c/a. In our DFT code each final energy had a search for lower electronic states with collinear spins, which doesn't try every magnetic order. There is no spin–orbit, zero-point or thermal term, and no vibrations were calculated. The free atom is in each method's lowest state, which needn't be the real atom's.", "search": "The learned potentials PET-MAD-S v1.6.0 and PET-OMat-S v1.0.0 (with D3) relaxed 200 random, grown and altered starts, and any that split or came within 4.3 Å of its periodic image was dropped. r²SCAN+rVV10 at 450 eV on a 2×2 k-mesh shifted off Γ began to relax 6 of their low structures, and went on with 4, of which 1 had the full settings. A potential also chose some of the relaxations' steps, but every structure here ends on DFT's own forces (at most 0.06 eV/Å, or 0.08 in the other relaxed methods).", "definitions": "A cluster is heaped if an atom sits on top of others, or stands over 1.2 Å above one and clearly further from the slab, so an upright one counts. Any other is called flat, and can be tilted, puckered or even three-dimensional. Either may be a saddle. One under which a bond of the slab has parted counts apart, as reacted. Reactions, alloying and defects weren't searched for. But for their difference, the energies are of the lower of flat and heaped, and a positive binding is a gain.", "known_errors": "This method missed our own marks against measurements. In r²SCAN+rVV10, dimers' binding on metals had a median error of 47% (0.09 eV; always guessing the measured median gives 34%), too strong in 6 of 14, with the right sign in 10 of 11 changes over 0.1 eV. Lone atoms' binding, nearly all on metals, had a median error of 26% (0.53 eV; always guessing the measured median gives 15%), too strong in 21 of 26, with the right sign in 48 of 62 changes over 0.1 eV. Whether the flat cluster of six is the lower gave the observed wetting in 50 of 59 pairs, and wrongly said 'wets' in 9 and 'does not wet' in 0, while guessing that metals alone are wetted gets 50. No nitride, silica or passivated face was among these. A search of twice the effort from another seed, on 25 random pairs of this sort, ended over 0.1 eV lower for 8 of 129 structures and as much higher for 1 (by at most 1.2 eV, or 11% of that one's binding against free atoms). It found 6 forms that the first hadn't, and missed 3. With a denser mesh (and a metal one layer thicker) or a wider sheet, the binding per atom of 12 clusters of four against free atoms moved by at most 0.09 eV (2%). Heaped less flat moved by at most 0.11 eV (10% of its mean size), but for one case whose new search missed the lowest heap, by 2.0 eV.", "doubts": ["Some of these results are doubtful; see the notes after them."], "energies_eV": {"binding per atom, against lone adatoms": {"r²SCAN+rVV10": -0.01, "RPBE": 0.01, "PBEsol": 0.0}, "binding of the last atom, against a lone adatom": {"r²SCAN+rVV10": -0.03, "RPBE": 0.01, "PBEsol": 0.01}, "energy per atom over the bulk metal": {"r²SCAN+rVV10": -0.75, "RPBE": -0.59, "PBEsol": -0.7}, "binding per atom, against free atoms": {"r²SCAN+rVV10": 4.49, "RPBE": 3.74, "PBEsol": 4.5}}, "agreement_on_the_sign": {"binding per atom, against lone adatoms": "too close to tell, as a value is within 0.04 eV of zero"}, "forms_not_found": {"heaped": "The potentials' search gave no heaped structure, so DFT tried none."}, "structures_in_r²SCAN+rVV10": {"surface_cell_ang": [[10.79, 0.0], [5.39, 9.34]], "flat": {"shape": "a line", "raised_atoms": 0, "distances_between_neighbours_ang": [2.82], "each_atom's_nearest_in_the_slab_ang": ["Ru 2.46, Ru 2.49, Ru 2.49", "Ru 2.46, Ru 2.49, Ru 2.49"], "heights_over_the_clean_slab's_highest_atom_but_H_ang": [1.9, 1.9], "largest_move_of_a_slab_atom_but_H_ang": 0.11, "bader_charge_e": 2.28, "atoms'_Hirshfeld_moments_muB": [0.0, 0.0], "moment_of_the_cell_muB": 0.0, "work_function_eV": 4.61, "binding_within_the_cluster_lifted_off_and_frozen_eV": 1.62, "binding_of_that_frozen_cluster_to_the_slab_eV": 7.36, "distance_to_its_periodic_image_ang": 8.0, "atoms_from_its_middle_ang": ["Al -0.70 -1.22 0.00", "Al 0.70 1.22 0.00"], "nearest_slab_atoms_ang": ["Ru 0.65 2.82 -1.87", "Ru -2.12 -1.97 -1.87", "Ru -0.75 0.43 -1.86", "Ru 2.10 0.34 -1.87", "Ru 0.75 -1.99 -1.87"]}}, "lone_adatom": {"binding_against_the_free_atom_eV": {"r²SCAN+rVV10": 4.5, "RPBE": 3.74, "PBEsol": 4.5}, "in_r²SCAN+rVV10": {"each_atom's_nearest_in_the_slab_ang": ["Ru 2.46, Ru 2.46, Ru 2.46"], "heights_over_the_clean_slab's_highest_atom_but_H_ang": [1.84], "largest_move_of_a_slab_atom_but_H_ang": 0.1, "bader_charge_e": 1.17, "atoms'_Hirshfeld_moments_muB": [0.0], "moment_of_the_cell_muB": 0.0, "work_function_eV": 4.79}}, "free_atom's_unpaired_electrons": {"r²SCAN+rVV10": 1.0, "RPBE": 1.0, "PBEsol": 1.0, "r²SCAN+rVV10 in VASP": 1.0}, "bulk_metal_cohesive_energy_eV": {"r²SCAN+rVV10": 3.74, "RPBE": 3.16, "PBEsol": 3.81}, "clean_slab_in_r²SCAN+rVV10": {"work_function_eV": 5.15}, "notes_on_the_results": {"doubts": ["The program questioned the state or energy of the flat cluster in r²SCAN+rVV10 (unconfirmed_nonmagnetic_state)."]}, "run_times": ["search for a cluster's structures on the learned potential PET-MAD-S v1.6.0, 2 runs (65 to 66 atoms): 89 to 365 s each on 8 vCPUs (AMD EPYC, Intel Xeon).", "search for a cluster's structures on the learned potential PET-OMat-S v1.0.0, 2 runs (65 to 66 atoms): 106 to 160 s each on 8 vCPUs (AMD EPYC).", "r²SCAN+rVV10 points of a first look at a cluster (first steps chosen on PET-MAD-S v1.6.0, corrected to them), in our DFT code, 5 runs (65 to 66 atoms): 70 to 190 s each on 8 vCPUs (AMD EPYC, Intel Xeon).", "r²SCAN+rVV10 points of a first look at a cluster (first steps chosen on PET-OMat-S v1.0.0, corrected to them), in our DFT code, 5 runs (65 to 66 atoms): 71 to 135 s each on 8 vCPUs (AMD EPYC).", "r²SCAN+rVV10 points that relax a cluster, with the search for lower states (first steps chosen on PET-MAD-S v1.6.0, corrected to them), in our DFT code (66 atoms): 1,631 s on 16 vCPUs (AMD EPYC).", "RPBE points that relax a cluster, with the search for lower states (first steps chosen on PET-MAD-S v1.6.0, corrected to them), in our DFT code (66 atoms): 376 s on 16 vCPUs (AMD EPYC).", "PBEsol points that relax a cluster, with the search for lower states (first steps chosen on PET-MAD-S v1.6.0, corrected to them), in our DFT code (66 atoms): 269 s on 16 vCPUs (AMD EPYC).", "r²SCAN+rVV10 single points of a cluster lifted off its slab, with the search for lower states, in our DFT code (2 atoms): 98 s on 8 vCPUs (AMD EPYC).", "r²SCAN+rVV10 relaxation of a bulk metal in our DFT code, 2 runs (1 to 2 atoms): 7 to 12 s each on 8 vCPUs (AMD EPYC).", "r²SCAN+rVV10 relaxation of a clean slab in our DFT code (64 atoms): 989 s on 16 vCPUs (AMD EPYC).", "test of whether clusters break a slab's bonds, on the learned potential PET-MAD-S v1.6.0 (68 atoms): 87 s on 4 vCPUs (AMD EPYC).", "test of whether clusters break a slab's bonds, on the learned potential PET-OMat-S v1.0.0 (68 atoms): 70 s on 4 vCPUs (AMD EPYC).", "r²SCAN+rVV10 points that relax a cluster, with the search for lower states (first steps chosen on PET-OMat-S v1.0.0, corrected to them), in our DFT code (65 atoms): 1,412 s on 16 vCPUs (AMD EPYC).", "RPBE relaxation of a bulk metal in our DFT code, 2 runs (1 to 2 atoms): 6 to 8 s each on 8 vCPUs (AMD EPYC).", "RPBE relaxation of a clean slab in our DFT code, 2 runs (64 atoms): 16 to 204 s each on 16 vCPUs (AMD EPYC).", "RPBE points that relax a cluster, with the search for lower states (first steps chosen on PET-OMat-S v1.0.0, corrected to them), in our DFT code (65 atoms): 330 s on 16 vCPUs (AMD EPYC).", "PBEsol relaxation of a bulk metal in our DFT code, 2 runs (1 to 2 atoms): 5 to 8 s each on 8 vCPUs (AMD EPYC).", "PBEsol relaxation of a clean slab in our DFT code, 2 runs (64 atoms): 16 to 181 s each on 16 vCPUs (AMD EPYC).", "PBEsol points that relax a cluster, with the search for lower states (first steps chosen on PET-OMat-S v1.0.0, corrected to them), in our DFT code (65 atoms): 260 s on 16 vCPUs (AMD EPYC).", "r²SCAN+rVV10 single point of a clean slab, with the search for lower states, in our DFT code (64 atoms): 909 s on 16 vCPUs (AMD EPYC).", "r²SCAN+rVV10 states of a free atom in our DFT code (1 atoms): 222 s on 8 vCPUs (AMD EPYC).", "RPBE single point of a clean slab, with the search for lower states, in our DFT code (64 atoms): 220 s on 16 vCPUs (AMD EPYC).", "RPBE states of a free atom in our DFT code (1 atoms): 41 s on 8 vCPUs (AMD EPYC).", "PBEsol single point of a clean slab, with the search for lower states, in our DFT code (64 atoms): 203 s on 16 vCPUs (AMD EPYC).", "PBEsol states of a free atom in our DFT code (1 atoms): 65 s on 8 vCPUs (AMD EPYC)."]}